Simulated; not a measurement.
{"formula": "Mg5WIr6", "space_group": "Immm", "property": "plasma frequency and Fermi velocity", "method": {"name": "r²SCAN", "program": "The DFT code and BoltzTraP2 26.3.1", "known_error": "In our tests on 28 metals, its plasma frequencies missed the measured ones by 13% in the median and were mostly too high, most of all in the magnets Fe and FeSn, at 1.7 and 2.6 times the measured."}, "notes": ["BoltzTraP2 interpolated the bands from 454 irreducible k-points. The sums over the Fermi surface are at 300 K, without spin–orbit coupling. The plasma frequency is Drude's, unscreened. All electrons are taken to have one mean free path λ, which isn't calculated. Correlations that make electrons heavier are left out."], "structure": {"cell": {"a": 4.379, "b": 6.197, "c": 13.072}, "sites": [["Mg", "2a", 0, 0, 0], ["Mg", "4i", 0, 0, 0.3288], ["Mg", "4j", 0.5, 0, 0.1666], ["W", "2d", 0.5, 0, 0.5], ["Ir", "4h", 0, 0.2405, 0.5], ["Ir", "8l", 0, 0.2553, 0.1623]], "relaxed_in": "r²SCAN", "starting_structure": "a guess, made by putting other elements into another crystal's structure, and relaxing or resizing it with learned potentials"}, "values": {"plasma_frequency_eV": 4.81, "rms_fermi_velocity_1e5_m_per_s": 6.34, "resistivity_times_mean_free_path_1e-16_ohm_m2": 14.4, "lowest_plasma_frequency_eV": 4.33, "highest_plasma_frequency_eV": 5.09, "resistivity_times_mean_free_path_along_best_axis_1e-16_ohm_m2": 12.4, "resistivity_times_mean_free_path_along_worst_axis_1e-16_ohm_m2": 15.8}, "ground_state": {"method": "r²SCAN", "program": "dft", "energy_above_hull_meV_per_atom": 0, "magnetic_order": "none"}, "notes_on_the_results": {"notes": ["The plasma frequency is 5.09 eV along a, 4.97 along b and 4.33 along c, with a root mean square of 4.81. On their own k-mesh, these sums have 0.33 states per eV and atom at the Fermi level.", "The resistivity times λ is 12.4 × 10⁻¹⁶ Ω m² along a, 15.7 along b and 15.8 along c, with a harmonic mean of 14.4."]}, "run_times": {"this_property": ["r²SCAN single point with band energies, 5 runs (12 atoms, 243 k-points): from 10 s (bands at 77 k-points) to 21 s (bands at 320 k-points) on 16 vCPUs (AMD EPYC), summing to 80 s.", "BoltzTraP2, band interpolation and Boltzmann transport, 3 runs (12 atoms, 4 bands): from 6 s (77 irreducible k-points) to 7 s (454 irreducible k-points) on 4 vCPUs (AMD EPYC), summing to 20 s.", "Together these used 23 vCPU-minutes."]}}